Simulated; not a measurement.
{"formula": "MgZr2Al3", "space_group": "R-3m", "property": "plasma frequency and Fermi velocity", "method": {"name": "r²SCAN", "program": "The DFT code and BoltzTraP2 26.3.1", "known_error": "In our tests on 28 metals, its plasma frequencies missed the measured ones by 13% in the median and were mostly too high, most of all in the magnets Fe and FeSn, at 1.7 and 2.6 times the measured."}, "notes": ["BoltzTraP2 interpolated the bands from 189 irreducible k-points. The sums over the Fermi surface are at 300 K, without spin–orbit coupling. The plasma frequency is Drude's, unscreened. All electrons are taken to have one mean free path λ, which isn't calculated. Correlations that make electrons heavier are left out."], "structure": {"cell": {"a": 5.394, "c": 13.226}, "sites": [["Mg", "3a", 0, 0, 0], ["Zr", "6c", 0, 0, 0.3759], ["Al", "9d", 0.5, 0, 0.5]], "relaxed_in": "r²SCAN", "starting_structure": "a guess, made by putting other elements into another crystal's structure, and relaxing or resizing it with learned potentials"}, "values": {"plasma_frequency_eV": 2.71, "rms_fermi_velocity_1e5_m_per_s": 3.43, "resistivity_times_mean_free_path_1e-16_ohm_m2": 23.9, "lowest_plasma_frequency_eV": 2.5, "highest_plasma_frequency_eV": 2.81, "resistivity_times_mean_free_path_along_best_axis_1e-16_ohm_m2": 22.6, "resistivity_times_mean_free_path_along_worst_axis_1e-16_ohm_m2": 27.0}, "ground_state": {"method": "r²SCAN", "program": "dft", "energy_above_hull_meV_per_atom": 60, "magnetic_order": "none"}, "notes_on_the_results": {"notes": ["The plasma frequency is 2.81 eV in the ab plane and 2.50 along c, with a root mean square of 2.71. On their own k-mesh, these sums have 0.44 states per eV and atom at the Fermi level.", "The resistivity times λ is 22.6 × 10⁻¹⁶ Ω m² in the ab plane and 27.0 along c, with a harmonic mean of 23.9."]}, "run_times": {"this_property": ["r²SCAN single point with band energies, 2 runs (6 atoms, 432 k-points): 10 s (bands at 85 k-points) and 12 s (bands at 189 k-points) on 4 vCPUs (AMD EPYC).", "r²SCAN single point with band energies (6 atoms, 432 k-points, bands at 320 k-points): 7 s on 16 vCPUs (AMD EPYC).", "BoltzTraP2, band interpolation and Boltzmann transport, 2 runs (6 atoms, 5 bands): 3 s (85 irreducible k-points) and 5 s (189 irreducible k-points) on 4 vCPUs (Intel Xeon).", "Together these used 3.9 vCPU-minutes."]}}